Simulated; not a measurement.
{"formula": "La5Sn2Se2", "space_group": "Cmce", "property": "orbital make-up of the electronic states", "method": {"name": "r²SCAN+rVV10, with Löwdin's projections of the states", "program": "our DFT code", "known_error": "In our tests on 61 crystals, our DFT code and VASP agreed within 0.05 eV on a centre and 1 point on a share nine times in ten, but another choice of orbitals often changes a share by 10 to 60% of itself, and typically moves a centre by 0.1 eV, or by 0.3 for an early metal's d and 0.7 for a metal's p."}, "notes": ["Our DFT code projects the states on free atoms' orbitals, made orthogonal by Löwdin's method, and our own script averages over energy, so counts and shares are approximate.", "A shell's centre is the mean energy of the middle 80% of its filled states, over all its element's atoms, and its marks are the means around their 10% and 90% points. Its count includes its share of the bonds, so a formally empty shell has one too.", "Energies are from the Fermi level, and states are counted down to −12 eV, or −17 for La 5d, Sn 5s, Sn 5p and Se 4p. A shell may have gaps between its marks, so its centre is a mean and needn't be a level. Weight in a distant band can pull a mark far out, and the centre too.", "Densities of states are of both spins, and are converged to about 5%, except beside narrow peaks and in dips. Those at the Fermi level are averaged over about 0.1 eV, so beside a steep edge they take in its tail.", "The rest of the states lies in shells that aren't named, such as most elements' outer s, or in no orbital, as between the atoms. Most metals' empty p shells aren't projected on, so their neighbours' counts and shares take in part of that weight.", "The d shell of La is wide enough to take in part of the neighbours' states, so its weight in the filled states and at the Fermi level can be too high.", "The f shell of La is empty in the free atom, so its count is mixed in from other states, and its weight in the filled states and at the Fermi level depends much on the projection.", "These states are calculated without spin–orbit coupling, which would split Se 4p and Sn 5p."], "structure": {"cell": {"a": 15.488, "b": 8.278, "c": 8.416}, "sites": [["La", "4a", 0, 0, 0], ["La", "16g", 0.1439, 0.1728, 0.3373], ["Sn", "8f", 0, 0.1278, 0.6292], ["Se", "8d", 0.197, 0, 0]], "relaxed_in": "r²SCAN+rVV10", "starting_structure": "a guess, made by putting other elements into a known structure and scaling its cell"}, "values": {"filled_shells": {"La 5d": {"electrons_per_atom": 2.2, "centre_eV": -2.05, "lower_mark_eV": null, "upper_mark_eV": -0.2}, "La 4f": {"electrons_per_atom": 0.1, "centre_eV": -1.81, "lower_mark_eV": -4.6, "upper_mark_eV": -0.2}, "Sn 5s": {"electrons_per_atom": 1.3, "centre_eV": -7.28, "lower_mark_eV": -8.2, "upper_mark_eV": -5.8}, "Sn 5p": {"electrons_per_atom": 2.8, "centre_eV": -1.99, "lower_mark_eV": -3.5, "upper_mark_eV": -1.0}, "Se 4p": {"electrons_per_atom": 4.5, "centre_eV": -4.31, "lower_mark_eV": -4.8, "upper_mark_eV": -3.6}}, "states_at_the_fermi_level_per_eV_per_atom": 0.65, "mean_states_per_eV_per_atom_in_ranges_from_the_fermi_level": {"−1.5 to 0 eV": 0.49, "−0.3 to 0 eV": 0.73, "0 to 0.3 eV": 0.88, "0 to 1.5 eV": 1.29}, "shares_at_the_fermi_level_percent": {"La 5d": 79, "La 4f": 8, "Sn 5p": 5, "Se 4p": 2, "the rest": 6}, "states_at_the_fermi_level_per_eV_per_atom_of_its_element": {"La 5d": 0.92, "La 4f": 0.093, "Sn 5s": 0.011, "Sn 5p": 0.15, "Se 4p": 0.053}}, "ground_state": {"method": "r²SCAN+rVV10", "program": "our DFT code", "energy_above_hull_meV_per_atom": 104, "magnetic_order": "none"}, "notes_on_the_results": {"notes": ["Part of La 5d lies far down, among the s bands, which pull its lower mark down to −6.3 eV, so that isn't given as a value.", "Within 1.5 eV of the Fermi level the density of states, per eV and atom and averaged over about 0.1 eV, is highest (3.37) at the upper end of that range. Within 1.5 eV of the Fermi level it is lowest (0.050) at −0.80 eV."]}, "run_times": {"this_property": ["Our DFT code, r²SCAN+rVV10 single point with density of states (18 atoms, 5×5×5 k-mesh, 648-point k-mesh for the density of states): 2.3 min on 16 vCPUs (Intel Xeon)."]}}